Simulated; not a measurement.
{"formula": "FrBrCl2", "space_group": "R-3m", "property": "relaxed structure and formation energy", "method": {"name": "r²SCAN+rVV10", "program": "dft", "known_error": "On compounds with a large volume per atom in our tests, it missed measured formation enthalpies by 0.06 eV per atom and volumes by 1.7% on average."}, "notes": ["A learned potential took the relaxation's first steps, and DFT finished it. No distortion of lower symmetry was looked for, except any that an order of spins or orbitals brings, so the crystal may be unstable against one.", "The values with spin–orbit coupling rest on a further run, with no atom moved. All the others leave it out.", "The hull is built from a list of measured and predicted phases of these elements, in the same method. Most of those were relaxed by a learned potential and then loosely by DFT, which in a few left the potential's cell as it was.", "The formation energy is relative to bcc Fr (a calculated form, as the solid has never been made), solid Br₂ and Cl₂ molecules.", "Our list of phases has no other structure of this formula, so none was compared.", "Nearly all the compounds of Fr from which the hull is built are copies of like elements' compounds, so a missing competing phase is likelier than usual.", "Francium has no stable isotope, so this crystal is radioactive.", "The gap of a halide in r²SCAN+rVV10 is typically 25 to 35% too narrow, by our tests."], "values": {"formation_energy_eV_per_atom": -1.308, "energy_above_hull_meV_per_atom": 0, "band_gap_eV": 2.67, "gap_is_direct": false, "least_direct_gap_eV": 2.9, "density_g_per_cm3": 4.68, "volume_Å3_per_atom": 33.13, "magnetic_order": "none", "formation_energy_with_spin_orbit_eV_per_atom": -1.309, "band_gap_with_spin_orbit_eV": 2.64, "least_direct_gap_with_spin_orbit_eV": 2.84, "dimensions_of_bonding": 3, "is_polar": false, "nearest_neighbours_Å": {"Br–Cl": 2.41, "Fr–Cl": 3.51}, "neighbours": {"Fr": "8 Cl (2 at 3.51 and 6 at 3.62 Å) [distorted FrCl₈ hexagonal bipyramid]", "Br": "2 Cl at 2.41 Å (180° apart)", "Cl": "1 Br at 2.41 Å and 4 Fr (1 at 3.51 and 3 at 3.62 Å)"}, "lowest_mixture_of_other_formulas": [{"formula": "FrBrCl3", "space_group": "P1", "share_of_atoms": 0.694, "formation_energy_eV_per_atom": -1.06, "structure_is_by_analogy": true}, {"formula": "FrCl", "space_group": "Pm-3m", "share_of_atoms": 0.167, "formation_energy_eV_per_atom": -2.266, "structure_is_by_analogy": true}, {"formula": "FrBr4", "space_group": "P2_1/c", "share_of_atoms": 0.139, "formation_energy_eV_per_atom": -0.864, "structure_is_by_analogy": true}], "energy_above_that_mixture_meV_per_atom": -74}, "structure": {"cell": {"a": 6.23, "c": 11.828}, "sites": [["Fr", "3a", 0, 0, 0], ["Br", "3b", 0, 0, 0.5], ["Cl", "6c", 0, 0, 0.2965]], "relaxed_in": "r²SCAN+rVV10", "before_relaxation": {"source": "a guess, made by putting other elements into another crystal's structure, with its cell estimated from like compounds, by learned potentials and a fit to DFT's volumes", "space_group": "R-3m", "cell": {"a": 6.299, "c": 12.161}, "sites": [["Fr", "3a", 0, 0, 0], ["Br", "3b", 0, 0, 0.5], ["Cl", "6c", 0, 0, 0.2982]]}}, "notes_on_the_results": {"notes": ["The relaxed crystal is itself among the listed phases, one built by analogy with a form of CsICl₂.", "No moments survive from a start with parallel spins.", "The band gap is indirect, from the zone-boundary point k = (0, 0.5, 1) to a point near k = (0, 0, 0.58). The least direct gap lies at a point near k = (0, 0.58, 0.61). Here k is in the reciprocal axes of the conventional cell."]}, "run_times": {"relaxation_and_ground_state": ["The learned potential PET-MAD, first guess at the structure, which DFT may not use (4 atoms): 9 s on 4 vCPUs (AMD EPYC).", "r²SCAN+rVV10 single point, 3 runs (4 atoms): from 3 s (50 k-points) to 23 s (80 k-points, spin-polarised) on 4 vCPUs, summing to 31 s.", "r²SCAN+rVV10 relaxation (4 atoms, 80 k-points, 5 steps): 16 s on 4 vCPUs (AMD EPYC).", "r²SCAN+rVV10 single point with band energies, 2 runs (4 atoms, 80 k-points): 3 s (bands at 24 k-points) and 7 s (bands at 71 k-points) on 4 vCPUs (AMD EPYC).", "r²SCAN+rVV10+SOC single point with band energies (4 atoms, 50 k-points, bands at 12 k-points): 11 s on 4 vCPUs (AMD EPYC).", "Together these used 5.1 vCPU-minutes."]}}